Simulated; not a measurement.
{"formula": "YMn5Ge3", "space_group": "Cmcm", "property": "magnetic ground state among collinear orders", "method": {"name": "r²SCAN", "program": "dft", "known_error": "On metals of V to Ni other than oxides and halides in our tests, it told rightly whether a magnet has a net moment or is an antiferromagnet in 82 of 96, made strong magnets' net moments 14% too large on average, and gave moments to 13 of 22 that have no magnetic order. Its competing phases and elements may have used any of our builds. Put on one zero, their energies agreed within 0.13 meV per atom in nine of ten, but about one magnetic run in fifty ended in another state."}, "notes": ["The moments are spins alone, and a site's is that within a sphere whose radius is about 0.4 of its atom's shortest bond.", "A label such as Mn1 counts that element's sites, in the structure's order.", "Plain r²SCAN's moments in the antiferromagnetic metals that we tested were about right where the measured ones are large, but 1 to 2 μB too high where those are about 2 μB or less. Plain r²SCAN also gives moments, small or large, to many metals that have no magnetic order.", "r²SCAN's large moments on Mn made several metals' volumes over 5% too large in our tests."], "caution": "Some of these results are doubtful; see the notes after them.", "values": {"magnetic_order": "antiferromagnetic", "kind_of_order_is_decided_in_this_method": false, "net_moment_μB_per_formula_unit": 0.0, "site_moments_μB": {"Mn1": [3.74, -3.74], "Mn2": [3.51, -3.51, 3.41, -3.41], "Mn3": [3.56, -3.56, 3.46, -3.46], "Ge2": [0.03, -0.03]}, "list_of_orders": [{"order": "spins opposed in half of the Mn1–Mn2 pairs at 2.68 Å, half of the Mn1–Mn3 pairs at 2.73 Å, all of the Mn2–Mn2 pairs at 4.86 Å and none of the Mn1–Mn1 pairs at 6.03 Å", "energy_meV_per_magnetic_atom": -104}, {"order": "spins opposed in half of the Mn1–Mn2 pairs at 2.68 Å, half of the Mn1–Mn3 pairs at 2.73 Å, all of the Mn2–Mn2 pairs at 4.86 Å and all of the Mn1–Mn1 pairs at 6.03 Å", "energy_meV_per_magnetic_atom": -103}, {"order": "spins opposed in half of the Mn1–Mn2 pairs at 2.68 Å, all of the Mn1–Mn3 pairs at 2.73 Å, none of the Mn2–Mn2 pairs at 4.86 Å and all of the Mn1–Mn1 pairs at 6.03 Å", "energy_meV_per_magnetic_atom": -103}, {"order": "the ground state's order (spins opposed in half of the Mn1–Mn2 pairs at 2.68 Å, all of the Mn1–Mn3 pairs at 2.73 Å, all of the Mn2–Mn2 pairs at 4.86 Å and all of the Mn1–Mn1 pairs at 6.03 Å)", "energy_meV_per_magnetic_atom": -99}, {"order": "spins opposed in all of the Mn1–Mn2 pairs at 2.68 Å, all of the Mn1–Mn3 pairs at 2.73 Å, all of the Mn2–Mn2 pairs at 4.86 Å and all of the Mn1–Mn1 pairs at 6.03 Å", "energy_meV_per_magnetic_atom": -97}, {"order": "parallel spins", "energy_meV_per_magnetic_atom": 0}]}, "structure": {"cell": {"a": 3.997, "b": 13.295, "c": 11.712}, "sites": [["Y", "4c", 0, 0.1908, 0.25], ["Mn", "4a", 0, 0, 0], ["Mn", "8f", 0, 0.195, 0.5483], ["Mn", "8f", 0, 0.4381, 0.1401], ["Ge", "4c", 0, 0.8707, 0.25], ["Ge", "8f", 0, 0.3807, 0.5702]], "relaxed_in": "r²SCAN", "starting_structure": "a guess, made by putting other elements into a known structure and scaling its cell"}, "ground_state": {"method": "r²SCAN", "program": "dft", "energy_above_hull_meV_per_atom": 60}, "notes_on_the_results": {"notes": ["By their coarse meshes of k-points, the list's energies can be several meV off.", "The magnetic order is undecided, since the lowest states are too close to rank with confidence. One of them has a net moment of 3.8 μB per formula unit, and the values are for another. Spins are opposed in all of the Mn3–Mn3 pairs at 2.58 Å and in half of the Mn1–Mn2 pairs at 2.65 Å.", "This is the lowest state found from 82 collinear starts. The list's distances and energies, per Mn, are from rougher runs with fewer k-points, on the structure relaxed from parallel spins. With the two compared states relaxed and with the full k-points, this state lies 130 meV per Mn below parallel spins. The order that is lowest in the list ends 3.3 meV per Mn above this one. The list leaves out further states, from −97 up.", "By our own fit to the orders' energies, the couplings compete. So a non-collinear order, which this search leaves out, may be lower.", "In its magnetic order, a distortion shifts atoms by up to 0.09 Å, which is averaged out in the structure that is given."]}}